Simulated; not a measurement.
{"series": "Guests as interstitials at the (101) twin boundary of HfO2 (monoclinic)", "what_changes": "the guest or its charge", "about": "These values are gathered from the members' own records, and the series may have further members that aren't given here. A pair of members is compared in the methods that have both. The methods disagree on it if two put it in opposite orders, each by more than any stated margin, and it's otherwise too close to tell if one is within that margin. Signs are counted likewise. A percentage is null where the mean size is within the margin. Agreement between methods doesn't show that they're right.", "quantities": [{"quantity": "segregation energy, in eV: the guest's lowest form at the boundary less its lowest in the bulk, so negative where it's bound", "methods_and_checks": ["r²SCAN relaxations, from a learned potential's search, with the other methods as single points on those structures, scaled to their own lattices. They're at 0 K, with one guest in a small periodic cell. DD-PBE0 is the dielectric-dependent hybrid, with 22.0% of exact exchange, from r²SCAN's ε∞ of the crystal. A guest is kept to its named sort of site, in the bulk too, though it may prefer another. In our tests on 5 cases in oxides, twice the area moved the lowest segregation energy by 0.07 eV on average (12% of the mean size, and at most 0.29 eV). Harder searches on other potentials found a form over 0.05 eV lower, in the bulk or at the boundary, in none of 12 random cases. Our segregation energies in oxides have no lab check, as we found no usable measurement."], "members": [{"member": "H as an interstitial, at charge -1", "r²SCAN": -0.41, "HSE06": -0.43, "DD-PBE0": -0.43, "PBEsol": -0.39}, {"member": "H as an interstitial, at charge +1", "r²SCAN": -0.15, "HSE06": -0.17, "DD-PBE0": -0.17, "PBEsol": -0.12}], "agreement": {"margin": 0.05, "all methods": {"on_each_member's_sign": {"agree": 2, "disagree": 0}, "on_each_pair's_order": {"agree": 1, "disagree": 0}}, "HSE06 against r²SCAN": {"on_each_member's_sign": {"agree": 2, "disagree": 0}, "on_each_pair's_order": {"agree": 1, "disagree": 0}, "mean_difference": -0.02, "mean_absolute_difference_as_percent_of_the_mean_size": 7.1, "mean_absolute_difference_in_changes_between_members_as_percent_of_their_mean_size": 0.0}, "DD-PBE0 against r²SCAN": {"on_each_member's_sign": {"agree": 2, "disagree": 0}, "on_each_pair's_order": {"agree": 1, "disagree": 0}, "mean_difference": -0.02, "mean_absolute_difference_as_percent_of_the_mean_size": 7.1, "mean_absolute_difference_in_changes_between_members_as_percent_of_their_mean_size": 0.0}, "PBEsol against r²SCAN": {"on_each_member's_sign": {"agree": 2, "disagree": 0}, "on_each_pair's_order": {"agree": 1, "disagree": 0}, "mean_difference": 0.025, "mean_absolute_difference_as_percent_of_the_mean_size": 8.9, "mean_absolute_difference_in_changes_between_members_as_percent_of_their_mean_size": 3.8}}}]}